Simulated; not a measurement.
{"formula": "Ba3As2S8", "space_group": "P-3m1", "property": "effective masses", "method": {"name": "r²SCAN+rVV10 without spin–orbit coupling or phonons, as the bare bands' conductivity masses, averaged over each edge's carriers at 300 K", "program": "The DFT code and BoltzTraP2 26.3.1", "known_error": "In our tests against HSE06 with spin–orbit coupling, r²SCAN's mean masses were 8% off for the electrons of 12 semiconductors and 13% off for the holes of nine, which were mostly too light."}, "notes": ["A carrier's mass is the harmonic mean over directions.", "The distance to the next band is the least at one k-point, among the states within 0.1 eV of the edge.", "Values are capped at 50 mₑ. A heavier mass is only rough, and the interpolation's noise can make it far too light.", "The remaining notes are on the crystal's structure and ground state.", "The gap in r²SCAN+rVV10 is typically 20 to 30% too narrow, by our tests."], "values": {"electron_mass_mₑ": 0.41, "electron_masses_by_direction_mₑ": {"in the ab plane": 0.34, "along c": 0.73}, "electron_density_of_states_mass_mₑ": 0.42, "effective_density_of_conduction_states_at_300_K_per_cm3": 6.8e+18, "conduction_bottom_at": "A", "distance_to_the_next_conduction_band_eV": 0.55, "hole_mass_mₑ": 0.79, "hole_masses_by_direction_mₑ": {"in the ab plane": 0.53, "along c": "over 50"}, "hole_density_of_states_mass_mₑ": 1.6, "effective_density_of_valence_states_at_300_K_per_cm3": 5.2e+19, "valence_top_at": "Γ", "distance_to_the_next_valence_band_eV": 0.21}, "structure": {"cell": {"a": 6.722, "c": 8.786}, "sites": [["Ba", "1a", 0, 0, 0], ["Ba", "2d", "1/3", "2/3", 0.3755], ["As", "2d", "1/3", "2/3", 0.7875], ["S", "2d", "1/3", "2/3", 0.0301], ["S", "6i", 0.1632, 0.8368, 0.6894]], "relaxed_in": "r²SCAN+rVV10", "starting_structure": "a guess, made by putting other elements into another crystal's structure, and relaxing or resizing it with learned potentials"}, "ground_state": {"method": "r²SCAN+rVV10", "program": "dft", "energy_above_hull_meV_per_atom": 16, "magnetic_order": "none"}, "notes_on_the_results": {"notes": ["The valence band comes within 0.02 eV of its top at A too.", "Holes, whose edge lies at Γ: 0.53 mₑ in the ab plane and 160 along c, with a harmonic mean of 0.79. Their band comes within 0.02 eV of that edge at A, where the gap counts as direct. Their density-of-states mass, with all bands and valleys, is 1.62 mₑ. At the edge's own wavevector, the next band lies 0.28 eV lower. Among the states within 0.1 eV of the edge, that vertical distance falls to about 0.21 eV.", "The remaining notes are on the crystal's structure and ground state.", "The crystal lies 16 meV per atom above another structure of this formula, one built by analogy with a form of Ba₃P₂S₈, in space group P2_1/c."]}, "run_times": {"this_property": ["r²SCAN+rVV10 single point with band energies (13 atoms, 36 k-points, bands at 24 k-points): 23 s on 4 vCPUs (Intel Xeon).", "r²SCAN+rVV10 single point with band energies, 5 runs (13 atoms, 36 k-points): from 8 s (bands at 39 k-points) to 38 s (bands at 320 k-points) on 16 vCPUs (Intel Xeon), summing to 2.3 min.", "BoltzTraP2, band interpolation and Boltzmann transport (13 atoms, 7 bands, 370 irreducible k-points): 8 s on 4 vCPUs (AMD EPYC).", "Together these used 39 vCPU-minutes."]}}